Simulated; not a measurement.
{"formula": "Gd3YAl4O12", "space_group": "Pm", "property": "magnetic ground state among collinear orders", "method": {"name": "r²SCAN", "program": "dft", "known_error": "On compounds whose moments are Gd's in our tests, it told rightly whether a magnet has a net moment or is an antiferromagnet in 74 of 88, and gave a net moment to 14 of the 68 antiferromagnets. Its competing phases and elements may have used any of our builds. Put on one zero, their energies agreed within 0.13 meV per atom in nine of ten, but about one magnetic run in fifty ended in another state."}, "notes": ["The moments are spins alone, and a site's is that within a sphere whose radius is about 0.4 of its atom's shortest bond.", "A label such as Gd1 counts that element's sites, in the structure's order.", "The gap in r²SCAN is typically 20 to 30% too narrow, by our tests."], "caution": "Some of these results are doubtful; see the notes after them.", "structure": {"cell": {"a": 5.231, "b": 7.429, "c": 5.313, "beta": 90.11}, "sites": [["Gd", "1a", 0, 0, 0], ["Gd", "1a", 0.4805, 0, 0.4984], ["Gd", "1b", 0.5, 0.5, 0.5834], ["Y", "1b", 0.9805, 0.5, 0.0882], ["Al", "2c", 0.4904, 0.251, 0.041], ["Al", "2c", 0.991, 0.2508, 0.5419], ["O", "1a", 0.5653, 0, 0.0556], ["O", "1a", 0.9153, 0, 0.558], ["O", "1b", 0.0658, 0.5, 0.5207], ["O", "1b", 0.4092, 0.5, 0.0256], ["O", "2c", 0.2039, 0.2107, 0.254], ["O", "2c", 0.2785, 0.2105, 0.7532], ["O", "2c", 0.7052, 0.2907, 0.3271], ["O", "2c", 0.7798, 0.2932, 0.8306]], "relaxed_in": "r²SCAN", "starting_structure": "a guess, made by putting other elements into another crystal's structure, and relaxing or resizing it with learned potentials"}, "values": {"magnetic_order": "ferrimagnetic", "kind_of_order_is_decided_in_this_method": false, "net_moment_μB_per_formula_unit": 7.0, "magnetisation_T": 0.4, "site_moments_μB": {"Gd1": 6.86, "Gd2": -6.86, "Gd3": 6.86}, "list_of_orders": [{"order": "the ground state's order (spins opposed in all of the Gd1–Gd2 pairs at 3.65 Å, all at 3.67 Å, all of the Gd2–Gd3 pairs at 3.74 Å, all of the Gd1–Gd2 pairs at 3.80 Å, none of the Gd1–Gd3 pairs at 5.05 Å, none of the Gd1–Gd1 pairs at 5.23 Å and none of the Gd2–Gd2 pairs at 5.23 Å)", "energy_meV_per_magnetic_atom": -1.6}, {"order": "spins opposed in all of the Gd1–Gd2 pairs at 3.65 Å, all at 3.67 Å, half of the Gd2–Gd3 pairs at 3.74 Å, all of the Gd1–Gd2 pairs at 3.80 Å, half of the Gd1–Gd3 pairs at 5.05 Å, none of the Gd1–Gd1 pairs at 5.23 Å and none of the Gd2–Gd2 pairs at 5.23 Å", "energy_meV_per_magnetic_atom": -1.3}, {"order": "spins opposed in all of the Gd1–Gd2 pairs at 3.65 Å, all at 3.67 Å, all of the Gd2–Gd3 pairs at 3.74 Å, none of the Gd1–Gd2 pairs at 3.80 Å, half of the Gd1–Gd3 pairs at 5.05 Å, all of the Gd1–Gd1 pairs at 5.23 Å and all of the Gd2–Gd2 pairs at 5.23 Å", "energy_meV_per_magnetic_atom": -1.1}, {"order": "parallel spins", "energy_meV_per_magnetic_atom": 0}]}, "ground_state": {"method": "r²SCAN", "program": "dft", "energy_above_hull_meV_per_atom": 2}, "notes_on_the_results": {"notes": ["By their coarse meshes of k-points, the list's energies can be several meV off.", "The magnetic order is undecided, since the lowest states are too close to rank with confidence. One of them has opposed spins and no net moment, and the values are for another. Spins are opposed in all of the Gd1–Gd2 pairs at 3.65 Å and in all at 3.67 Å. The pairs that O bridges at over 140° are Gd–O–Gd at 5.05 to 5.31 Å (159 to 167°), all parallel.", "This is the lowest state found from 24 collinear starts. The list's distances and energies, per Gd, are from rougher runs with fewer k-points, on the structure relaxed from parallel spins. With the full k-points, and relaxed only where that promised a gain, this state lies 1.6 meV per Gd below parallel spins. Relaxing this order promised next to no gain, so its structure is the one to which the parallel start relaxed. In the rougher runs, an opposed order at −1.3 meV per Gd has a gap in r²SCAN that is 0.07 eV wider than parallel spins'. The list leaves out further states, from −1.1 up."]}}